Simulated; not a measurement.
{"property": "local vibrational modes of a defect", "host": "SiGe, ordered as zinc blende (the real alloy is random)", "formula": "SiGe", "defect": "P on a site of Ge paired with an interstitial F", "symbol": "P_Ge–F_i", "charge": "0", "space_group_of_the_host": "F-43m", "series": ["Local modes of an interstitial F paired with another defect, in SiGe, ordered as zinc blende (the real alloy is random)", "Local modes of P_Ge–F_i in SiGe, ordered as zinc blende (the real alloy is random), by charge", "Local modes of P_Ge–F_i(0) across hosts"], "method": "Every value is calculated by DFT, and not measured, in the plane-wave PAW program VASP 6.6.1, and is in the meta-GGA r²SCAN unless it's under another method's name. The cell has 64 sites, on the lattice of r²SCAN in our DFT code, with a shifted 2×2×2 k-mesh, a cutoff of 500 eV and the PAW files F_GW_new, Ge_d, P_GW and Si. Each run began with a rough one in PBEsol. The form and spin that it starts from were the lowest at this charge in HSE06, in a search of many sites, shapes and spins in our DFT code, on an earlier build, in which this charge is stable for some Fermi levels. That leaves out states whose carrier spreads into the host's bands. Such a search misses a lower form in about 4% of cases. r²SCAN relaxed that start, and moved each light atom (F#1 and P#2) by ±0.02 Å along three axes. The other force constants began as the perfect supercell's in r²SCAN, with guessed springs for new bonds. Those that a local mode needs were then calculated, by further moves along it, until at least 95% of it lay along calculated moves. That analysis is by our own code. To compare methods, r²SCAN, the screened hybrid HSE06 and the GGAs PBEsol and RPBE were each set to relax the defect in a cell of 64 sites with one k-point, and to move it there along the highest of those modes, up to three (only the highest of a degenerate set), allowing for a small change in their shape. All keep that one lattice. Each method's own would change its values. There is no dispersion term, spin–orbit coupling, temperature or zero-point expansion of the lattice.", "lab_check": "For modes of heavier atoms, r²SCAN passed a check against 45 measured lines in semiconductors, with none in an oxide. It found no mode for one. Its harmonic values of the rest were 2.0% off on average and 9% at worst, and its changes between defects in one host were 8% off, with the right sign in 269 of the 270 that were over 3%. HSE06 was about 2% off, and PBEsol and RPBE 3 to 4% too low. Over both H and heavier atoms, 45 isotope shifts were 4.6% off. Most of the measured lines were read in abstracts, reviews and tables, and no mode in a gap of the host's bands was among them.", "known_error": "No larger cell was tried in this host. In silicon, a cell of this size with this k-mesh mostly gave wavenumbers up to 3% lower than one of 216 sites, and another structure for H beside Pt or Ag. Harder PAW files at 950 eV changed 115 defects' modes by 0.5% on average and 7% at most. Moving every atom changed three defects' by at most 0.2%. A mode near a band's edge can count as local in one cell and not in another, and one can be missed if it's weakly localised, above all in a gap, or if it lies mostly on a displaced neighbour. Under 1,000 cm⁻¹ HSE06's values, which come from its forces, are now and then rough. ", "definitions": "A local mode here lies outside the perfect crystal's phonon bands (over 1% above their top, or in a gap and 2.5% clear of them), and has at least 30% of its kinetic energy on the light atoms and their neighbours. The defect's other atoms may have modes of their own, which are given apart, and only where they were calculated and lie over 2% above the bands. The point group is that of the atoms within about 3 Å of the defect, to 0.05 Å. Modes that it makes degenerate are given as one, at their mean, since the cell's shape and its k-points can split them, and can lower the point group too. Wavenumbers are harmonic unless they're called anharmonic, and are for each element's commonest isotope. Whether a mode shows in infrared absorption or Raman scattering isn't calculated. A light atom's force constants and own wavenumbers are with every other atom held, along its three principal axes, and aren't lines of a spectrum. Its quartiles are those of the wavenumbers among which its kinetic energy along that axis is shared once all atoms move. Inside the host's bands these are rough, since they rest mostly on the perfect crystal's force constants, and are no sharp lines. A small v is a vacancy.", "notes": ["The perfect host's force constants were calculated with the PAW file Ge_d_GW in place of Ge_d."], "structure_in_r²SCAN": {"shape": "One F lies between the sites, with 1 Si at 1.76 Å. One P lies on a 4-fold site of Ge, with 4 Si at 2.34 to 2.69 Å. Those two atoms are 4.46 Å apart.", "point_group": "C3v", "atoms_Å": {"F#1": "0.000 0.000 0.000", "P#2": "2.573 -2.575 2.573", "Si#3": "1.019 -1.019 1.019", "Si#4": "3.959 -3.960 1.297", "Si#5": "1.297 -3.960 3.959", "Si#6": "3.959 -1.298 3.959", "Ge#7": "-0.177 -2.733 -0.176", "Ge#8": "2.623 -5.388 -0.128", "Ge#9": "5.387 -2.624 -0.128", "Ge#10": "-0.128 -2.624 5.388", "Ge#11": "5.387 0.127 2.624", "Ge#12": "2.733 0.176 -0.176"}, "largest_force_left_eV/Å": 0.004}, "electrons_in_r²SCAN": {"net_spin_μB": 0, "least_gap_within_one_spin_at_the_k_point_eV": 1.41, "energies_of_other_net_spins_above_it_unrelaxed_with_64_sites_and_one_k_point_eV": {"2 μB": 1.34}}, "top_of_the_host's_phonon_bands_in_r²SCAN": "416 cm⁻¹, from the force constants of a perfect cell of 216 sites.", "local_modes": [{"r²SCAN_wavenumber_cm⁻¹": 485, "degeneracy": 1, "lies": "17% above the host's phonon bands", "motion": "It mainly stretches Si#3–F#1.", "shares_of_its_kinetic_energy": {"F#1": 0.62, "Si#3": 0.27}, "moves_for_a_longest_of_1": {"F#1": "-0.58 0.58 -0.58", "Si#3": "0.31 -0.32 0.31", "Si#4": "-0.01 0.01 0.06", "Si#5": "0.06 0.01 -0.01", "Si#6": "-0.01 -0.06 -0.01"}, "changes_of_bonds_with_those_moves": {"F#1–Si#3": 1.54, "P#2–Si#3": -0.52}, "direction_of_F#1's_move": "0° from a ⟨111⟩ direction", "isotopes_in_r²SCAN": [{"change": "³⁰Si in place of ²⁸Si at Si#3", "wavenumber_cm⁻¹": 481, "shift_cm⁻¹": -4.3}], "by_method_with_64_sites_and_one_k_point_cm⁻¹": {"r²SCAN": 493, "HSE06": 492, "PBEsol": 438, "RPBE": 428}, "methods'_range_as_%_of_their_mean": 14.0}, {"r²SCAN_wavenumber_cm⁻¹": 434, "degeneracy": 2, "split_in_this_cell_into_cm⁻¹": [434, 434], "lies": "4% above the host's phonon bands", "shares_of_its_kinetic_energy": {"Si#3": 0.41, "P#2": 0.14, "Si#5": 0.05, "Si#6": 0.05, "Si#4": 0.05, "Ge#7": 0.03, "Ge#12": 0.03}, "by_method_with_64_sites_and_one_k_point_cm⁻¹": {"r²SCAN": 438, "HSE06": 447, "PBEsol": 427, "RPBE": 434}, "methods'_range_as_%_of_their_mean": 4.6}, {"r²SCAN_wavenumber_cm⁻¹": 421, "degeneracy": 2, "split_in_this_cell_into_cm⁻¹": [421, 420], "lies": "1% above the host's phonon bands", "motion": "It's mostly a motion of other atoms, with under a tenth of its kinetic energy on F#1 and P#2.", "shares_of_its_kinetic_energy": {"Si#3": 0.08, "P#2": 0.08, "Si#5": 0.07, "Si#4": 0.07, "Si#6": 0.07}, "by_method_with_64_sites_and_one_k_point_cm⁻¹": {"r²SCAN": 424, "HSE06": 431, "PBEsol": 413, "RPBE": 420}, "methods'_range_as_%_of_their_mean": 4.4}, {"r²SCAN_wavenumber_cm⁻¹": 269, "degeneracy": 2, "split_in_this_cell_into_cm⁻¹": [269, 269], "lies": "in the gap between the host's phonon bands, from 244 to 345 cm⁻¹", "shares_of_its_kinetic_energy": {"F#1": 0.71, "Ge#7": 0.04, "Ge#12": 0.04}}, {"r²SCAN_wavenumber_cm⁻¹": 252, "degeneracy": 2, "split_in_this_cell_into_cm⁻¹": [252, 252], "lies": "in the gap between the host's phonon bands, from 244 to 345 cm⁻¹", "shares_of_its_kinetic_energy": {"P#2": 0.2, "Ge#8": 0.05, "Ge#11": 0.05, "Ge#9": 0.05, "Ge#10": 0.05, "Si#6": 0.04, "Si#4": 0.03, "Si#5": 0.03}}], "light_atoms_in_r²SCAN": [{"atom": "F#1", "neighbours_Å": {"Si#3": 1.765}, "principal_axes": [{"axis": "-0.58 0.58 -0.58", "force_constant_eV/Å²": 11.9, "own_wavenumber_cm⁻¹": 413, "quartiles_cm⁻¹": [230, 480, 480]}, {"axis": "0.46 0.81 0.35", "force_constant_eV/Å²": 4.53, "own_wavenumber_cm⁻¹": 255, "quartiles_cm⁻¹": [230, 270, 270]}, {"axis": "0.67 -0.06 -0.74", "force_constant_eV/Å²": 4.52, "own_wavenumber_cm⁻¹": 254, "quartiles_cm⁻¹": [230, 270, 270]}]}, {"atom": "P#2", "neighbours_Å": {"Si#5": 2.339, "Si#4": 2.339, "Si#6": 2.339, "Si#3": 2.693}, "principal_axes": [{"axis": "0.71 0.01 -0.70", "force_constant_eV/Å²": 11.8, "own_wavenumber_cm⁻¹": 321, "quartiles_cm⁻¹": [220, 250, 410]}, {"axis": "-0.40 -0.82 -0.42", "force_constant_eV/Å²": 11.8, "own_wavenumber_cm⁻¹": 321, "quartiles_cm⁻¹": [220, 250, 410]}, {"axis": "0.58 -0.58 0.58", "force_constant_eV/Å²": 7.69, "own_wavenumber_cm⁻¹": 260, "quartiles_cm⁻¹": [210, 240, 250]}]}], "bonds_by_method_with_64_sites_and_one_k_point_Å": {"F#1–Si#3": {"r²SCAN": 1.763, "HSE06": 1.762, "PBEsol": 1.806, "RPBE": 1.832}, "mean from P#2 to Si#5, Si#4 and Si#6": {"r²SCAN": 2.342, "HSE06": 2.338, "PBEsol": 2.347, "RPBE": 2.343}}, "host_crystal": {"primitive_cell_Å": ["2.7734 -2.7734 0.0000", "-2.7734 0.0000 -2.7734", "2.7734 2.7734 0.0000"], "supercell_matrices": {"64 sites": [[2, 4, 2], [2, 0, 2], [2, 0, -2]]}}, "run_times": ["r²SCAN relaxation, force constants and local modes, in VASP, in the small cell, on a 2×2×2 k-mesh (65 atoms): 11,316 s on 32 vCPUs (AMD EPYC).", "r²SCAN relaxation and displacements, in VASP, in the small cell (65 atoms): 933 s on 16 vCPUs (AMD EPYC).", "HSE06 relaxation and displacements, in VASP, in the small cell (65 atoms): 2,215 s on 32 vCPUs (Intel Xeon).", "PBEsol relaxation and displacements, in VASP, in the small cell (65 atoms): 731 s on 16 vCPUs (AMD EPYC).", "RPBE relaxation and displacements, in VASP, in the small cell (65 atoms): 691 s on 16 vCPUs (AMD EPYC).", "r²SCAN single point at another spin, in VASP, in the small cell (65 atoms): 163 s on 16 vCPUs (Intel Xeon)."]}